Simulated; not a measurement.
{"property": "local vibrational modes of a defect", "host": "wurtzite BeO", "formula": "BeO", "defect": "B on a site of Be", "symbol": "B_Be", "charge": "+1", "space_group_of_the_host": "P6_3mc", "series": ["Local modes of an atom on a site of Be in wurtzite BeO", "Local modes of B_Be in wurtzite BeO, by charge", "Local modes of B_Be(+1) across hosts"], "method": "Every value is calculated by DFT, and not measured, in the plane-wave PAW program VASP 6.6.1, and is in the meta-GGA r²SCAN unless it's under another method's name. The cell has 104 sites, on the lattice of r²SCAN in our DFT code, with one mean-value k-point, a cutoff of 500 eV and the PAW files B_GW, Be and O_GW_new. Its charge has a uniform background, and its forces no correction for that. Each run began with a rough one in PBEsol, from neutral atoms, whose mismatch in charge can set off a BRMIX warning there. The form and spin that it starts from were the lowest at this charge in HSE06, in a search of many sites, shapes and spins in our DFT code, on an earlier build, in which this charge is stable for some Fermi levels. That leaves out states whose carrier spreads into the host's bands. Such a search misses a lower form in about 4% of cases. r²SCAN relaxed that start, and moved the light atom (B#1) by ±0.02 Å along three axes. The other force constants began as the perfect supercell's in r²SCAN, with guessed springs for new bonds. Those that a local mode needs were then calculated, by further moves along it, until at least 95% of it lay along calculated moves. That analysis is by our own code. To compare methods, the screened hybrid HSE06 and the GGAs PBEsol and RPBE were each set to relax the defect in that cell, and to move one light atom there along its stiffest axis. All keep that one lattice. Each method's own would change its values. There is no dispersion term, spin–orbit coupling, temperature or zero-point expansion of the lattice.", "lab_check": "For modes of heavier atoms, r²SCAN passed a check against 45 measured lines in semiconductors, with none in an oxide. It found no mode for one. Its harmonic values of the rest were 2.0% off on average and 9% at worst, and its changes between defects in one host were 8% off, with the right sign in 269 of the 270 that were over 3%. HSE06 was about 2% off, and PBEsol and RPBE 3 to 4% too low. Over both H and heavier atoms, 45 isotope shifts were 4.6% off. Most of the measured lines were read in abstracts, reviews and tables, and no mode in a gap of the host's bands was among them.", "known_error": "In 95 defects in oxides, nitrides and other crystals with wide gaps, a cell of about twice this size changed local modes by 0.5% on average and 2.6% at most, but for one that relaxed otherwise. A 2×2×2 k-mesh changed those of about 120 defects by 0.2% on average and 3% at most. Harder PAW files at 950 eV changed 115 defects' modes by 0.5% on average and 7% at most. Moving every atom changed three defects' by at most 0.2%. A mode near a band's edge can count as local in one cell and not in another, and one can be missed if it's weakly localised, above all in a gap, or if it lies mostly on a displaced neighbour. Under 1,000 cm⁻¹ HSE06's values, which come from its forces, are now and then rough. ", "definitions": "A local mode here lies outside the perfect crystal's phonon bands (over 1% above their top, or in a gap and 2.5% clear of them), and has at least 30% of its kinetic energy on the light atoms and their neighbours. The defect's other atoms may have modes of their own, which are given apart, and only where they were calculated and lie over 2% above the bands. The point group is that of the atoms within about 3 Å of the defect, to 0.05 Å. Modes that it makes degenerate are given as one, at their mean, since the cell's shape and its k-points can split them, and can lower the point group too. Wavenumbers are harmonic unless they're called anharmonic, and are for each element's commonest isotope. Whether a mode shows in infrared absorption or Raman scattering isn't calculated. A light atom's force constants and own wavenumbers are with every other atom held, along its three principal axes, and aren't lines of a spectrum. Its quartiles are those of the wavenumbers among which its kinetic energy along that axis is shared once all atoms move. Inside the host's bands these are rough, since they rest mostly on the perfect crystal's force constants, and are no sharp lines. A small v is a vacancy.", "structure_in_r²SCAN": {"shape": "One B lies on a 4-fold site of Be, with 4 O at 1.51 Å.", "point_group": "C3v", "atoms_Å": {"B#1": "0.000 0.000 0.000", "O#2": "1.231 -0.710 -0.498", "O#3": "-0.001 1.421 -0.498", "O#4": "-1.231 -0.712 -0.498", "O#5": "0.001 0.000 1.514"}, "largest_force_left_eV/Å": 0.008}, "electrons_in_r²SCAN": {"net_spin_μB": 0, "least_gap_within_one_spin_at_the_k_point_eV": 9.19, "energies_of_other_net_spins_above_it_unrelaxed_eV": {"2 μB": 9.18}}, "top_of_the_host's_phonon_bands_in_r²SCAN": "1090 cm⁻¹, from the force constants of a perfect cell of 224 sites. Those lack the long-range field of the longest longitudinal optical waves, which may lie higher, or in a gap. Without that field a gap among the optical bands can also close, and a mode in it then isn't listed.", "local_modes": "In r²SCAN none was found about B#1, whose motion is shared among the host's own modes, or only weakly localised.", "light_atoms_in_r²SCAN": [{"atom": "B#1", "neighbours_Å": {"O#2": 1.506, "O#3": 1.506, "O#4": 1.506, "O#5": 1.514}, "principal_axes": [{"axis": "-0.55 -0.83 -0.02", "force_constant_eV/Å²": 28.4, "own_wavenumber_cm⁻¹": 837, "quartiles_cm⁻¹": [680, 880, 970]}, {"axis": "-0.83 0.55 0.01", "force_constant_eV/Å²": 28.4, "own_wavenumber_cm⁻¹": 837, "quartiles_cm⁻¹": [680, 860, 950]}, {"axis": "0.00 -0.02 1.00", "force_constant_eV/Å²": 27.3, "own_wavenumber_cm⁻¹": 822, "quartiles_cm⁻¹": [670, 740, 970]}]}], "own_wavenumber_of_B#1_along_its_stiffest_axis": {"by_method_cm⁻¹": {"r²SCAN": 837, "HSE06": 857, "PBEsol": 838, "RPBE": 831}, "methods'_range_as_%_of_their_mean": 3.1}, "bonds_by_method_Å": {"mean from B#1 to O#2, O#3, O#4 and O#5": {"r²SCAN": 1.508, "HSE06": 1.505, "PBEsol": 1.509, "RPBE": 1.513}}, "host_crystal": {"primitive_cell_Å": ["2.6907 0.0000 0.0000", "-1.3454 2.3303 0.0000", "0.0000 0.0000 4.3706"], "supercell_matrices": {"104 sites": [[-1, -4, 0], [-3, 1, 0], [-1, -2, -2]]}}, "run_times": ["r²SCAN relaxation, force constants and local modes, in VASP, in the small cell (104 atoms): 532 s on 16 vCPUs (Intel Xeon).", "HSE06 relaxation and displacements, in VASP, in the small cell (104 atoms): 1,085 s on 16 vCPUs (AMD EPYC).", "PBEsol relaxation and displacements, in VASP, in the small cell (104 atoms): 121 s on 16 vCPUs (Intel Xeon).", "RPBE relaxation and displacements, in VASP, in the small cell (104 atoms): 162 s on 16 vCPUs (AMD EPYC).", "r²SCAN single point at another spin, in VASP, in the small cell (104 atoms): 83 s on 16 vCPUs (Intel Xeon)."]}